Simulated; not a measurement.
{"property": "how strain changes a point defect's energies", "host": "silicon", "formula": "Si", "defect": "As on a site of Si paired with Zn on a site of Si", "symbol": "As_Si–Zn_Si", "method": "Plane-wave PAW DFT, in a supercell of 256 sites with one k-point away from Γ, Gaussian smearing of 0.01 eV and no symmetry, at 0 K and without vibrations, dispersion or spin–orbit coupling. Each charge starts from its own lowest site, structure and spin, which a search of many sites, rebonded shapes and random moves had found in r²SCAN and HSE06, without strain and with an older build. Other low shapes or spins were tried again here, and any that came lower was taken. HSE06 relaxed the atoms to 0.005 eV/Å without strain, and to 0.01 at each strain of the series. DD-r²SCAN and r²SCAN each moved the atoms again, without strain. Each method has its own lattice and elastic constants, and its cutoff's middle is 390 eV in HSE06, 450 eV in DD-r²SCAN and 450 eV in r²SCAN. DD-r²SCAN is a dielectric-dependent global hybrid on r²SCAN, whose 8.5% of exact exchange is the inverse of r²SCAN's optical permittivity. G₀W₀ gives only the slope of the host's gap, on r²SCAN's orbitals and lattice and among 6×6×6 k-points, and warned that its gap or screening isn't converged. Each relaxed cell was searched for lower electronic states, with an open shell's net spin held. A strained one starts from the unstrained structure and magnetic order, so another form may come lower under strain. Dipoles come from the stress less the perfect supercell's, averaged over the defect's own symmetry. Charged formation energies have Kumagai and Oba's correction, with r²SCAN's static permittivity and its slope in the strain. Their dipoles take the band edge's own slope, in place of the program's estimated offset.", "known_error": "Against measurements, and as a share of their mean size, HSE06 missed the volumes of 12 dopants in Si, Ge, GaAs and diamond by 20% on average, the pressure shifts of 16 levels in Si, Ge, GaAs and InP by 19%, and the traceless dipoles of 6 defects in Si and diamond by 26%, with every clear sign right. Most of those levels' shifts are largely the band's own. No other host was checked, and so no oxide or nitride.", "definitions": "Strain and stress are positive in tension. The conventional cell's a lies along x and its b in the plane of x and y, and tensors are listed as xx, yy, zz, yz, xz and xy. The elastic dipole is minus the formation energy's slope in the strain, with the atoms' chemical potentials fixed. The relaxation volume is that energy's slope in the pressure, where 1 Å³ is 6.24 meV/GPa. It's the crystal's change of volume at a fixed number of sites. An atom's listed neighbours are only its nearest, and may leave out bonds that are over about a tenth longer. A charged defect's values depend on where its electrons go, and have the Fermi level tied to the valence band's top unless they name the conduction band. Where a strain splits either edge, dipoles and slopes take its mean, while the series takes the highest valence state and the lowest conduction one. Under biaxial strain the crystal is a film on the named plane with a free face, and under uniaxial stress a bar along the named direction with free sides, both by linear elasticity. Slopes are for the printed orientation under each equivalent plane or direction. The series takes at each sign the one that lowers the energy most, as if the defect could turn. Each charge is oriented and turned by itself, so the difference of two charges' printed slopes needn't be a level's.", "notes": ["At the charge +1: Another spin lay close in the search, so the spin is uncertain."], "host_crystal": {"space_group": "Fd-3m", "a_b_c_Å": {"HSE06": [5.439, 5.439, 5.439], "DD-r²SCAN": [5.438, 5.438, 5.438], "r²SCAN": [5.444, 5.444, 5.444]}, "volume_per_atom_Å3": {"HSE06": 20.11, "DD-r²SCAN": 20.1, "r²SCAN": 20.17}, "bulk_modulus_GPa": {"HSE06": 98, "DD-r²SCAN": 99, "r²SCAN": 97}, "elastic_constants_in_HSE06_GPa": {"C11": 169, "C12": 63, "C44": 81}, "band_gap_eV": {"HSE06": 1.14, "DD-r²SCAN": 1.13, "r²SCAN": 0.77}, "gap_under_pressure_meV_per_GPa": {"HSE06": -17.8, "DD-r²SCAN": -17.0, "r²SCAN": -17.7, "G₀W₀": -15.4}, "dipole_to_add_per_unit_charge_for_the_conduction_band_in_HSE06_eV": [-1.7, -1.7, -1.7, 0.0, 0.0, 0.0]}, "states": [{"charge": 1, "net_spin_μB": 2, "structure_in_HSE06": {"point_group_within_0.04_Å": "3m", "in_words": "One Zn has 1 As at 2.43 Å and 3 Si at 2.44 Å, and lies on a site of Si, which in the perfect crystal has 4 neighbours at a mean 2.35 Å. One As has 3 Si at 2.39 Å and 1 Zn at 2.43 Å, and lies on a site of Si, which in the perfect crystal has 4 neighbours at a mean 2.35 Å. The largest moments, in μB, are 0.26 on Zn, 0.21 on Si, 0.21 on Si and 0.21 on Si.", "nearest_atoms_Å": ["Zn 0.70 0.70 0.70", "As -0.70 -0.70 -0.70", "Si 0.68 -2.08 -2.08", "Si -2.08 0.68 -2.08", "Si -2.08 -2.08 0.68", "Si 2.12 2.12 -0.69", "Si -0.69 2.12 2.12", "Si 2.12 -0.69 2.12"]}, "Bader_charges_and_volumes_in_HSE06": "Zn +0.25 e and 17.6 Å³; As -1.17 e and 28.2 Å³", "elastic_dipole_eV": {"HSE06": [3.6, 3.6, 3.6, 2.4, 2.4, 2.4], "DD-r²SCAN": [2.9, 2.9, 2.9, 2.5, 2.5, 2.5], "r²SCAN": [2.7, 2.7, 2.7, 2.5, 2.5, 2.5]}, "relaxation_volume_Å3": {"HSE06": 5.8, "DD-r²SCAN": 4.7, "r²SCAN": 4.4}, "relaxation_volume_with_the_Fermi_level_at_the_conduction_band_Å3": {"HSE06": 3.0, "DD-r²SCAN": 2.0, "r²SCAN": 1.6}, "slopes_of_the_formation_energy": {"meV_per_%_of_biaxial_strain": {"(0 0 1), (0 1 0), (1 0 0)": {"HSE06": -45, "DD-r²SCAN": -37, "r²SCAN": -34}}, "meV_per_%_of_strain_under_uniaxial_stress": {"[1 1 0], [0 1 1], [1 0 1]": {"HSE06": -47, "DD-r²SCAN": -44, "r²SCAN": -42}, "[1 -1 0], [1 0 -1], [0 1 -1]": {"HSE06": 5, "DD-r²SCAN": 9, "r²SCAN": 10}}}}, {"charge": 0, "net_spin_μB": 1, "structure_in_HSE06": {"point_group_within_0.04_Å": "m", "in_words": "One Zn has 3 Si at 2.35 to 2.48 Å and 1 As at 2.45 Å, and lies on a site of Si, which in the perfect crystal has 4 neighbours at a mean 2.35 Å. One As has 3 Si at 2.38 to 2.39 Å and 1 Zn at 2.45 Å, and lies on a site of Si, which in the perfect crystal has 4 neighbours at a mean 2.35 Å. The largest moments, in μB, are 0.24 on Si and 0.14 on Zn.", "nearest_atoms_Å": ["As -0.69 0.69 0.74", "Zn 0.69 -0.69 -0.74", "Si -0.69 -2.12 -2.00", "Si 2.12 0.69 -2.00", "Si 0.68 2.08 2.11", "Si -2.08 -0.68 2.11", "Si -2.07 2.07 -0.64", "Si 2.10 -2.10 0.73"]}, "Bader_charges_and_volumes_in_HSE06": "Zn +0.23 e and 17.2 Å³; As -1.16 e and 28.1 Å³", "elastic_dipole_eV": {"HSE06": [3.8, 3.8, 1.4, 2.5, -2.5, 1.6], "DD-r²SCAN": [3.3, 3.3, 0.7, 2.5, -2.5, 1.5], "r²SCAN": [3.1, 3.1, 0.4, 2.5, -2.5, 1.4]}, "relaxation_volume_Å3": {"HSE06": 4.9, "DD-r²SCAN": 3.9, "r²SCAN": 3.7}, "slopes_of_the_formation_energy": {"meV_per_%_of_biaxial_strain": {"(0 0 1)": {"HSE06": -66, "DD-r²SCAN": -61, "r²SCAN": -60}, "(0 1 0), (1 0 0)": {"HSE06": -23, "DD-r²SCAN": -16, "r²SCAN": -13}}, "meV_per_%_of_strain_under_uniaxial_stress": {"[1 1 0]": {"HSE06": -48, "DD-r²SCAN": -45, "r²SCAN": -43}, "[1 -1 0]": {"HSE06": -14, "DD-r²SCAN": -13, "r²SCAN": -13}, "[1 0 -1], [0 1 1]": {"HSE06": -37, "DD-r²SCAN": -34, "r²SCAN": -32}, "[1 0 1], [0 1 -1]": {"HSE06": 15, "DD-r²SCAN": 19, "r²SCAN": 20}}}}, {"charge": -1, "net_spin_μB": 0, "structure_in_HSE06": {"point_group_within_0.04_Å": "3m", "in_words": "One Zn has 3 Si at 2.35 Å and 1 As at 2.46 Å, and lies on a site of Si, which in the perfect crystal has 4 neighbours at a mean 2.35 Å. One As has 3 Si at 2.38 Å and 1 Zn at 2.46 Å, and lies on a site of Si, which in the perfect crystal has 4 neighbours at a mean 2.35 Å.", "nearest_atoms_Å": ["As -0.71 0.71 0.71", "Zn 0.71 -0.71 -0.71", "Si -0.73 -2.02 -2.02", "Si 2.02 0.73 -2.02", "Si 2.02 -2.02 0.73", "Si 0.65 2.10 2.10", "Si -2.10 2.10 -0.65", "Si -2.10 -0.65 2.10"]}, "Bader_charges_and_volumes_in_HSE06": "Zn +0.23 e and 16.6 Å³; As -1.14 e and 27.8 Å³", "elastic_dipole_eV": {"HSE06": [2.6, 2.6, 2.6, -0.1, 0.1, 0.1], "DD-r²SCAN": [2.1, 2.1, 2.1, -0.1, 0.1, 0.1], "r²SCAN": [1.9, 1.9, 1.9, -0.1, 0.1, 0.1]}, "relaxation_volume_Å3": {"HSE06": 4.2, "DD-r²SCAN": 3.3, "r²SCAN": 3.2}, "relaxation_volume_with_the_Fermi_level_at_the_conduction_band_Å3": {"HSE06": 7.0, "DD-r²SCAN": 6.0, "r²SCAN": 6.0}, "slopes_of_the_formation_energy": {"meV_per_%_of_biaxial_strain": {"(0 0 1), (0 1 0), (1 0 0)": {"HSE06": -32, "DD-r²SCAN": -26, "r²SCAN": -24}}, "meV_per_%_of_strain_under_uniaxial_stress": {"[1 1 0], [1 0 1], [0 1 -1]": {"HSE06": -17, "DD-r²SCAN": -13, "r²SCAN": -13}, "[1 -1 0], [1 0 -1], [0 1 1]": {"HSE06": -14, "DD-r²SCAN": -11, "r²SCAN": -10}}}}], "levels": [{"transition": "(+1/0)", "notes": ["In r²SCAN it lies outside the gap."], "above_the_valence_band_eV": {"HSE06": 0.02, "DD-r²SCAN": 0.02, "r²SCAN": -0.11}, "growth_of_its_distance_from_the_valence_band_meV_per_GPa": {"HSE06": -6, "DD-r²SCAN": -5, "r²SCAN": -5}, "growth_of_its_distance_from_the_conduction_band_meV_per_GPa": {"HSE06": -12, "DD-r²SCAN": -12, "r²SCAN": -13}}, {"transition": "(0/-1)", "above_the_valence_band_eV": {"HSE06": 0.33, "DD-r²SCAN": 0.32, "r²SCAN": 0.17}, "growth_of_its_distance_from_the_valence_band_meV_per_GPa": {"HSE06": -4, "DD-r²SCAN": -4, "r²SCAN": -3}, "growth_of_its_distance_from_the_conduction_band_meV_per_GPa": {"HSE06": -13, "DD-r²SCAN": -13, "r²SCAN": -14}}], "agreement_of_the_methods": "Each of the defect's volumes and slopes has 3 methods. Of the 21 that aren't close to zero, they agree on every sign, and their range is a median 24% of the largest size. They agree on the order of the charges' volumes.", "series_in_HSE06": {"hydrostatic_pressure": {"volume_change_%": [-1.5, 0.0, 1.5], "pressure_GPa": [1.52, 0.0, -1.42], "band_gap_eV": [1.109, 1.136, 1.162], "charge_+1": {"change_in_formation_energy_meV": [53, 0, -54], "the_same_at_the_conduction_band_meV": [26, 0, -28], "mean_distance_from_Zn_to_its_1_nearest_As_Å": [2.42, 2.434, 2.45], "mean_distance_from_As_to_its_3_nearest_Si_Å": [2.379, 2.391, 2.404]}, "charge_0": {"change_in_formation_energy_meV": [44, 0, -46], "mean_distance_from_Zn_to_its_3_nearest_Si_Å": [2.381, 2.397, 2.412], "mean_distance_from_As_to_its_3_nearest_Si_Å": [2.376, 2.388, 2.399]}, "charge_-1": {"change_in_formation_energy_meV": [37, 0, -40], "mean_distance_from_Zn_to_its_3_nearest_Si_Å": [2.334, 2.346, 2.359], "mean_distance_from_As_to_its_3_nearest_Si_Å": [2.373, 2.385, 2.396]}, "(+1/0)_above_the_valence_band_eV": [0.013, 0.022, 0.03], "(0/-1)_above_the_valence_band_eV": [0.322, 0.328, 0.335]}, "biaxial_strain_on_(0 0 1)_unless_another_is_named": {"strain_%": [-2.0, -1.0, 0.0, 1.0, 2.0], "stress_GPa": [-3.92, -1.9, 0.0, 1.8, 3.49], "volume_change_per_unit_strain": 1.26, "band_gap_eV": [0.89, 1.015, 1.136, 0.965, 0.799], "rise_of_the_valence_top_beyond_its_mean_slope_meV": [97, 46, 0, 86, 169], "what_spin–orbit_coupling_would_add_to_that_rise_meV": [0, 0, 0, -14, -16], "charge_+1": {"change_in_formation_energy_meV": [127, 77, 0, 30, 37], "the_same_at_the_conduction_band_meV": [-119, -44, 0, -141, -300], "mean_distance_from_Zn_to_its_1_nearest_As_Å": [2.414, 2.423, 2.434, 2.449, 2.464], "mean_distance_from_As_to_its_3_nearest_Si_Å": [2.373, 2.382, 2.391, 2.401, 2.412]}, "charge_0": {"plane": ["(0 1 0)", "(0 1 0)", null, "(0 0 1)", "(0 0 1)"], "change_in_formation_energy_meV": [-26, -3, 0, -72, -154], "mean_distance_from_Zn_to_its_3_nearest_Si_Å": [2.367, 2.38, 2.397, 2.407, 2.418], "mean_distance_from_As_to_its_3_nearest_Si_Å": [2.367, 2.377, 2.388, 2.397, 2.407]}, "charge_-1": {"change_in_formation_energy_meV": [-43, -16, 0, -121, -244], "mean_distance_from_Zn_to_its_3_nearest_Si_Å": [2.326, 2.336, 2.346, 2.357, 2.368], "mean_distance_from_As_to_its_3_nearest_Si_Å": [2.365, 2.375, 2.385, 2.395, 2.405]}, "(+1/0)_above_the_valence_band_eV": [-0.131, -0.059, 0.022, -0.08, -0.17], "notes": ["At -2%, -1%, +1% and +2%, (+1/0) lies in the valence band, so the charge +1 isn't stable in the gap there, though the supercell holds it."], "(0/-1)_above_the_valence_band_eV": [0.311, 0.315, 0.328, 0.28, 0.238]}, "uniaxial_stress_along_[1 1 0]_unless_another_is_named": {"strain_%": [-1.0, 0.0, 1.0], "stress_GPa": [-1.76, 0.0, 1.7], "volume_change_per_unit_strain": 0.59, "band_gap_eV": [1.027, 1.136, 1.048], "rise_of_the_valence_top_beyond_its_mean_slope_meV": [74, 0, 40], "what_spin–orbit_coupling_would_add_to_that_rise_meV": [-13, 0, -5], "charge_+1": {"direction": ["[1 -1 0]", null, "[1 1 0]"], "change_in_formation_energy_meV": [64, 0, -11], "the_same_at_the_conduction_band_meV": [-45, 0, -99], "mean_distance_from_Zn_to_its_1_nearest_As_Å": [2.431, 2.434, 2.444], "mean_distance_from_As_to_its_3_nearest_Si_Å": [2.385, 2.391, 2.394]}, "charge_0": {"direction": ["[1 0 1]", null, "[1 1 0]"], "change_in_formation_energy_meV": [-42, 0, -47], "mean_distance_from_Zn_to_its_3_nearest_Si_Å": [2.384, 2.397, 2.403], "mean_distance_from_As_to_its_3_nearest_Si_Å": [2.381, 2.388, 2.394]}, "charge_-1": {"direction": ["[1 -1 0]", null, "[1 1 0]"], "change_in_formation_energy_meV": [-62, 0, -57], "mean_distance_from_Zn_to_its_3_nearest_Si_Å": [2.343, 2.346, 2.353], "mean_distance_from_As_to_its_3_nearest_Si_Å": [2.381, 2.385, 2.391]}, "(+1/0)_above_the_valence_band_eV": [-0.084, 0.022, -0.014], "notes": ["At -1% and +1%, (+1/0) lies in the valence band, so the charge +1 isn't stable in the gap there, though the supercell holds it."], "(0/-1)_above_the_valence_band_eV": [0.308, 0.328, 0.319]}}, "run_times": ["r²SCAN relaxation and search for lower states of the perfect supercell, in the DFT code (256 atoms): 158 s on 16 vCPUs (AMD EPYC).", "r²SCAN relaxation, in the DFT code, 2 runs (256 atoms): 296 to 322 s each on 8 vCPUs (AMD EPYC 9755, Intel Xeon).", "HSE06 relaxation and search for lower states of the perfect supercell, in the DFT code (256 atoms): 30 s on one H200.", "HSE06 relaxation, in the DFT code, 2 runs (256 atoms): 20 to 33 s each on one H100.", "HSE06 relaxation and search for lower states, in the DFT code, 3 runs (256 atoms): 48 to 70 s each on one H100.", "HSE06 relaxations and searches for lower states under strain of the perfect supercell, in the DFT code, 3 runs (256 atoms): 59 to 105 s each on one H100.", "HSE06 relaxations and searches for lower states under strain of the perfect supercell, in the DFT code, 3 runs (256 atoms): 61 to 65 s each on one H200.", "HSE06 relaxations and searches for lower states under strain, in the DFT code, 3 runs (256 atoms): 275 to 311 s each on one H100.", "DD-r²SCAN relaxation and search for lower states of the perfect supercell, in the DFT code (256 atoms): 47 s on one H200.", "DD-r²SCAN relaxation and search for lower states, in the DFT code, 3 runs (256 atoms): 57 to 70 s each on one H100.", "r²SCAN relaxation and search for lower states, in the DFT code, 3 runs (256 atoms): 449 to 1,502 s each on 16 vCPUs (Intel Xeon)."]}